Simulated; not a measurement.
{"formula": "At2Cl", "space_group": "C2", "property": "band gap", "method": {"name": "HSE06, without phonons or spin–orbit coupling, but for the values that name the coupling", "program": "dft", "known_error": "We have no test against measurement on compounds of Po or At, and in our tests on 56 of Tl, Pb or Bi, HSE06 without spin–orbit coupling missed the measured gap by 0.5 eV on average, and was usually too wide."}, "notes": ["HSE06's band edges were sought on its k-mesh, at points where the ground state's bands lie at or near their edges, and where its own levels pointed to a narrower gap. So a place that symmetry doesn't fix is usually taken from those bands, and is only rough.", "The change that spin–orbit coupling makes to the gap is from HSE06 made self-consistent with it.", "The gap with the coupling is the one to compare with measurement.", "In our tests on 16 gaps under 4 eV, HSE06 with the coupling was 0.2 eV narrower than measured on average, and it can be 1 eV narrower in an ionic crystal.", "Coordinates of k are in the reciprocal axes of the conventional cell.", "The remaining notes are on the crystal's structure and ground state.", "Nearly all the compounds of At from which the hull is built are copies of like elements' compounds, so a missing competing phase is likelier than usual.", "Spin–orbit coupling, left out unless a result names it, is strong in At. In our r²SCAN tests it raised four astatides' formation energies by 0.2 eV per At atom, lowered KAtF₄'s by as much, and narrowed the astatides' gaps by up to 0.9 eV."], "caution": "The crystal's structure or ground state is in some doubt; see the notes after the results.", "values": {"band_gap_eV": 2.03, "gap_type": "indirect", "valence_top_at": "near k = (0.35, 0.5, −0.43)", "conduction_bottom_at": "Γ", "least_direct_gap_eV": 2.21, "least_direct_gap_at": "Γ", "band_gap_with_spin_orbit_eV": 1.14, "least_direct_gap_with_spin_orbit_eV": 1.43}, "structure": {"cell": {"a": 7.159, "b": 5.36, "c": 12.743, "beta": 102.45}, "sites": [["At", "2a", 0, 0, 0], ["At", "2b", 0, 0.2784, 0.5], ["At", "4c", 0.0739, 0.6235, 0.1796], ["Cl", "4c", 0.1604, 0.2552, 0.3324]], "relaxed_in": "r²SCAN+rVV10", "starting_structure": "a guess, made by putting other elements into another crystal's structure, with its cell estimated from like compounds, by learned potentials and a fit to DFT's volumes"}, "ground_state": {"method": "r²SCAN+rVV10", "program": "dft", "energy_above_hull_meV_per_atom": 16, "band_gap_eV": 1.44, "band_gap_with_spin_orbit_eV": 0.66, "magnetic_order": "none"}, "notes_on_the_results": {"notes": ["The remaining notes are on the crystal's structure and ground state.", "The crystal's relaxation moved far from the starting structure."]}, "run_times": {"this_property": ["HSE06 single point with band energies, 2 runs (6 atoms): 46 s (16 k-points, bands at 3 k-points) and 4.2 min (75 k-points, bands at 6 k-points) on 16 vCPUs (AMD EPYC).", "HSE06+SOC single point with band energies (6 atoms, 16 k-points, bands at 3 k-points): 5.2 min on 16 vCPUs (Intel Xeon).", "Together these used 2.7 vCPU-hours."]}}